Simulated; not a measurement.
{"series": "Reactions with CH3OH in the gas: protolysis, by its H–CH3O, at a precursor's acac", "what_changes": "the precursor, which may be a fragment of one or the product of its earlier exchanges, and may never have been made", "about": "These values are gathered from the members' own records, and the series may have further members that aren't given here. A pair of members is compared in the methods that have both. The methods disagree on it if two put it in opposite orders, each by more than any stated margin, and it's otherwise too close to tell if one is within that margin. Signs are counted likewise. A percentage is null where the mean size is within the margin. Agreement between methods doesn't show that they're right.", "quantities": [{"quantity": "the reaction's enthalpy at 298 K, in kJ/mol", "methods_and_checks": ["Single points in def2-TZVPD in PySCF, on ωB97X-D3(BJ) structures (or in a few cases ωB97X-V's) that the learned potential OrbMol-v2 proposed, with harmonic thermal terms. Each is one reaction of free molecules in the gas, which was listed by rule, and the pair may react faster in another way. Against measurements on small molecules, ωB97M-V missed three of our five marks. Its reaction enthalpies are off by 7 kJ/mol on average (8%) in 27 cases with no transition metal, which passed, and by 20 (24%) in 14 with one, which missed. Its 16 rates of abstraction are off threefold on average, which passed. Its 12 other rates are off twentyfold, and their changes between like cases by 106%, which missed. The worst are its only two of transition metals: Ti(NMe2)4 with NH3 is ten million times too slow, for no known reason, and Fe(CO)4 with H2, which changes spin, 20,000 times too fast. Its 20 activation energies are off by 7 kJ/mol (42%), which missed. In that order CCSD(T), which lacks that Ti case, is off by 6%, 16%, elevenfold, eightfold and 21%. Four more cases have no calculated rate. Nearly all the rates are of silanes and germanes, and none is of Mo, W, Ru, Rh or Ir, nor of an exchange between centres, a silylation, an addition to an oxo or a transfer of O."], "members": [{"member": "Co(acac)2 + CH3OH → Co(CH3O)(acac) + Hacac (acac is acetylacetonate, C5H7O2) (Co(acac)2 as a quartet) (Co(CH3O)(acac) as a quartet)", "ωB97M-V": 122.2, "PW6B95-D3(BJ)": 120.6, "PBE0-D3(BJ)": 116.9, "r²SCAN-D4": 109.1}, {"member": "Co(acac)3 + CH3OH → Co(CH3O)(acac)2 + Hacac (acac is acetylacetonate, C5H7O2) (Co(CH3O)(acac)2 as a triplet)", "note": "Its own record has doubts.", "ωB97M-V": 126.6, "PW6B95-D3(BJ)": 106.6, "PBE0-D3(BJ)": 93.3, "r²SCAN-D4": 118.4}, {"member": "Cu(P(CH3)3)(acac) + CH3OH → Cu(P(CH3)3)(CH3O) + Hacac (acac is acetylacetonate, C5H7O2)", "ωB97M-V": 83.2, "PW6B95-D3(BJ)": 83.1, "PBE0-D3(BJ)": 78.7, "r²SCAN-D4": 79.9}, {"member": "Cu(acac)2 + CH3OH → Cu(CH3O)(acac) + Hacac (acac is acetylacetonate, C5H7O2)", "ωB97M-V": 104.0, "PW6B95-D3(BJ)": 102.5, "PBE0-D3(BJ)": 97.5, "r²SCAN-D4": 96.3}, {"member": "Ir(acac)(CO)2 + CH3OH → Ir(CH3O)(CO)2 + Hacac (acac is acetylacetonate, C5H7O2)", "ωB97M-V": 148.5, "PW6B95-D3(BJ)": 141.2, "PBE0-D3(BJ)": 136.5, "r²SCAN-D4": 131.8}, {"member": "Ir(acac)(cod) + CH3OH → Ir(CH3O)(cod) + Hacac (acac is acetylacetonate, C5H7O2) (cod is 1,5-cyclooctadiene, C8H12)", "ωB97M-V": 152.7, "PW6B95-D3(BJ)": 144.8, "PBE0-D3(BJ)": 141.7, "r²SCAN-D4": 142.4}, {"member": "Ir(acac)3 + CH3OH → Ir(CH3O)(acac)2 + Hacac (acac is acetylacetonate, C5H7O2)", "ωB97M-V": 173.0, "PW6B95-D3(BJ)": 165.5, "PBE0-D3(BJ)": 166.6, "r²SCAN-D4": 160.4}, {"member": "Mo(acac)3 + CH3OH → Mo(CH3O)(acac)2 + Hacac (acac is acetylacetonate, C5H7O2) (Mo(acac)3 as a quartet) (Mo(CH3O)(acac)2 as a quartet)", "note": "Its own record has doubts.", "ωB97M-V": 133.6, "PW6B95-D3(BJ)": 126.1, "PBE0-D3(BJ)": 122.8, "r²SCAN-D4": 127.7}, {"member": "MoO2(acac)2 + CH3OH → MoO2(CH3O)(acac) + Hacac (acac is acetylacetonate, C5H7O2)", "note": "Its own record has doubts.", "ωB97M-V": 25.8, "PW6B95-D3(BJ)": 22.3, "PBE0-D3(BJ)": 14.4, "r²SCAN-D4": 16.5}, {"member": "Ni(acac)2 + CH3OH → Ni(CH3O)(acac) + Hacac (acac is acetylacetonate, C5H7O2) (Ni(acac)2 as a triplet) (Ni(CH3O)(acac) as a triplet)", "note": "Its own record has doubts.", "ωB97M-V": 105.5, "PW6B95-D3(BJ)": 101.6, "PBE0-D3(BJ)": 99.0, "r²SCAN-D4": 94.6}, {"member": "Pt(acac)2 + CH3OH → Pt(CH3O)(acac) + Hacac (acac is acetylacetonate, C5H7O2)", "note": "Its own record has doubts.", "ωB97M-V": 198.5, "PW6B95-D3(BJ)": 196.5, "PBE0-D3(BJ)": 195.9, "r²SCAN-D4": 195.2}, {"member": "Rh(C2H4)2(acac) + CH3OH → Rh(C2H4)2(CH3O) + Hacac (acac is acetylacetonate, C5H7O2)", "ωB97M-V": 134.5, "PW6B95-D3(BJ)": 129.1, "PBE0-D3(BJ)": 123.7, "r²SCAN-D4": 123.7}, {"member": "Rh(acac)(cod) + CH3OH → Rh(CH3O)(cod) + Hacac (acac is acetylacetonate, C5H7O2) (cod is 1,5-cyclooctadiene, C8H12)", "ωB97M-V": 134.0, "PW6B95-D3(BJ)": 127.9, "PBE0-D3(BJ)": 123.0, "r²SCAN-D4": 123.4}, {"member": "Rh(acac)3 + CH3OH → Rh(CH3O)(acac)2 + Hacac (acac is acetylacetonate, C5H7O2)", "note": "Its own record has doubts.", "ωB97M-V": 148.4, "PW6B95-D3(BJ)": 141.3, "PBE0-D3(BJ)": 142.8, "r²SCAN-D4": 149.3}, {"member": "Ru(acac)2(CO)2 + CH3OH → Ru(CH3O)(acac)(CO)2 + Hacac (acac is acetylacetonate, C5H7O2)", "ωB97M-V": 150.8, "PW6B95-D3(BJ)": 138.3, "PBE0-D3(BJ)": 132.0, "r²SCAN-D4": 135.4}, {"member": "Ru(acac)3 + CH3OH → Ru(CH3O)(acac)2 + Hacac (acac is acetylacetonate, C5H7O2)", "ωB97M-V": 125.7, "PW6B95-D3(BJ)": 115.1, "PBE0-D3(BJ)": 111.7, "r²SCAN-D4": 121.6}, {"member": "Sc(acac)3 + CH3OH → Sc(CH3O)(acac)2 + Hacac (acac is acetylacetonate, C5H7O2)", "ωB97M-V": 76.8, "PW6B95-D3(BJ)": 70.9, "PBE0-D3(BJ)": 67.3, "r²SCAN-D4": 68.9}], "agreement": {"margin": 4.0, "all methods": {"on_each_member's_sign": {"agree": 17, "disagree": 0}, "on_each_pair's_order": {"agree": 119, "disagree": 5, "too_close_to_tell": 12}}, "PW6B95-D3(BJ) against ωB97M-V": {"on_each_member's_sign": {"agree": 17, "disagree": 0}, "on_each_pair's_order": {"agree": 123, "disagree": 1, "too_close_to_tell": 12}, "mean_difference": -6.49, "mean_absolute_difference_as_percent_of_the_mean_size": 5.1, "mean_absolute_difference_in_changes_between_members_as_percent_of_their_mean_size": 11.8}, "PBE0-D3(BJ) against ωB97M-V": {"on_each_member's_sign": {"agree": 17, "disagree": 0}, "on_each_pair's_order": {"agree": 122, "disagree": 3, "too_close_to_tell": 11}, "mean_difference": -10.6, "mean_absolute_difference_as_percent_of_the_mean_size": 8.4, "mean_absolute_difference_in_changes_between_members_as_percent_of_their_mean_size": 15.9}, "r²SCAN-D4 against ωB97M-V": {"on_each_member's_sign": {"agree": 17, "disagree": 0}, "on_each_pair's_order": {"agree": 123, "disagree": 1, "too_close_to_tell": 12}, "mean_difference": -8.78, "mean_absolute_difference_as_percent_of_the_mean_size": 7.0, "mean_absolute_difference_in_changes_between_members_as_percent_of_their_mean_size": 12.2}}}, {"quantity": "the enthalpy of the fastest path's highest saddle over the free reactants at 298 K, in kJ/mol", "methods_and_checks": ["Single points in def2-TZVPD in PySCF, on ωB97X-D3(BJ) structures (or in a few cases ωB97X-V's) that the learned potential OrbMol-v2 proposed, with harmonic thermal terms. Each is one reaction of free molecules in the gas, which was listed by rule, and the pair may react faster in another way. Against measurements on small molecules, ωB97M-V missed three of our five marks. Its reaction enthalpies are off by 7 kJ/mol on average (8%) in 27 cases with no transition metal, which passed, and by 20 (24%) in 14 with one, which missed. Its 16 rates of abstraction are off threefold on average, which passed. Its 12 other rates are off twentyfold, and their changes between like cases by 106%, which missed. The worst are its only two of transition metals: Ti(NMe2)4 with NH3 is ten million times too slow, for no known reason, and Fe(CO)4 with H2, which changes spin, 20,000 times too fast. Its 20 activation energies are off by 7 kJ/mol (42%), which missed. In that order CCSD(T), which lacks that Ti case, is off by 6%, 16%, elevenfold, eightfold and 21%. Four more cases have no calculated rate. Nearly all the rates are of silanes and germanes, and none is of Mo, W, Ru, Rh or Ir, nor of an exchange between centres, a silylation, an addition to an oxo or a transfer of O."], "members": [{"member": "Ir(acac)3 + CH3OH → Ir(CH3O)(acac)2 + Hacac (acac is acetylacetonate, C5H7O2)", "ωB97M-V": 83.5, "PW6B95-D3(BJ)": 87.4, "PBE0-D3(BJ)": 89.2, "r²SCAN-D4": 83.8}, {"member": "Mo(acac)3 + CH3OH → Mo(CH3O)(acac)2 + Hacac (acac is acetylacetonate, C5H7O2) (Mo(acac)3 as a quartet) (Mo(CH3O)(acac)2 as a quartet)", "note": "Its own record has doubts.", "ωB97M-V": 62.9, "PW6B95-D3(BJ)": 62.5, "PBE0-D3(BJ)": 54.1, "r²SCAN-D4": 55.5}, {"member": "MoO2(acac)2 + CH3OH → MoO2(CH3O)(acac) + Hacac (acac is acetylacetonate, C5H7O2)", "note": "Its own record has doubts.", "ωB97M-V": -15.7, "PW6B95-D3(BJ)": -11.0, "PBE0-D3(BJ)": -19.0, "r²SCAN-D4": -25.0}], "agreement": {"margin": 4.0, "all methods": {"on_each_member's_sign": {"agree": 3, "disagree": 0}, "on_each_pair's_order": {"agree": 3, "disagree": 0}}, "PW6B95-D3(BJ) against ωB97M-V": {"on_each_member's_sign": {"agree": 3, "disagree": 0}, "on_each_pair's_order": {"agree": 3, "disagree": 0}, "mean_difference": 2.73, "mean_absolute_difference_as_percent_of_the_mean_size": 5.6, "mean_absolute_difference_in_changes_between_members_as_percent_of_their_mean_size": 5.1}, "PBE0-D3(BJ) against ωB97M-V": {"on_each_member's_sign": {"agree": 3, "disagree": 0}, "on_each_pair's_order": {"agree": 3, "disagree": 0}, "mean_difference": -2.13, "mean_absolute_difference_as_percent_of_the_mean_size": 11.0, "mean_absolute_difference_in_changes_between_members_as_percent_of_their_mean_size": 14.6}, "r²SCAN-D4 against ωB97M-V": {"on_each_member's_sign": {"agree": 3, "disagree": 0}, "on_each_pair's_order": {"agree": 3, "disagree": 0}, "mean_difference": -5.47, "mean_absolute_difference_as_percent_of_the_mean_size": 10.5, "mean_absolute_difference_in_changes_between_members_as_percent_of_their_mean_size": 9.7}}}]}